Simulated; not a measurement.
{"formula": "LiRaP", "space_group": "Pnma", "property": "effective masses", "method": {"name": "r²SCAN+rVV10 without spin–orbit coupling or phonons, as the bare bands' conductivity masses, averaged over each edge's carriers at 300 K", "program": "The DFT code and BoltzTraP2 26.3.1", "known_error": "In our tests against HSE06 with spin–orbit coupling, r²SCAN's mean masses were 8% off for the electrons of 12 semiconductors and 13% off for the holes of nine, which were mostly too light."}, "notes": ["A carrier's mass is the harmonic mean over directions.", "The distance to the next band is the least at one k-point, among the states within 0.1 eV of the edge.", "Spin–orbit coupling on its heavy atoms can change the masses markedly.", "Coordinates of k are in the reciprocal axes of the conventional cell.", "The remaining notes are on the crystal's structure and ground state.", "Nearly all the compounds of Ra from which the hull is built are copies of like elements' compounds, so a missing competing phase is likelier than usual.", "The gap in r²SCAN+rVV10 is typically 20 to 30% too narrow, by our tests."], "caution": "Some of these results are doubtful; see the notes after them.", "structure": {"cell": {"a": 7.799, "b": 4.455, "c": 9.464}, "sites": [["Li", "4c", 0.1099, 0.25, 0.0249], ["Ra", "4c", 0.01, 0.25, 0.6903], ["P", "4c", 0.2887, 0.25, 0.4213]], "relaxed_in": "r²SCAN+rVV10", "starting_structure": "a guess, made by putting other elements into another crystal's structure, with its cell estimated from like compounds, by learned potentials and a fit to DFT's volumes"}, "values": {"electron_mass_mₑ": 0.5, "electron_masses_by_direction_mₑ": {"along c": 0.44, "along a": 0.51, "along b": 0.56}, "electron_density_of_states_mass_mₑ": 0.77, "effective_density_of_conduction_states_at_300_K_per_cm3": 1.7e+19, "conduction_bottom_at": "near k = (0, 0.47, 0)", "distance_to_the_next_conduction_band_eV": 0.0, "hole_mass_mₑ": 0.82, "hole_masses_by_direction_mₑ": {"along b": 0.52, "along a": 1.1, "along c": 1.2}, "hole_density_of_states_mass_mₑ": 2.4, "effective_density_of_valence_states_at_300_K_per_cm3": 9.3e+19, "valence_top_at": "near k = (0.17, 0, 0)", "distance_to_the_next_valence_band_eV": 0.0}, "ground_state": {"method": "r²SCAN+rVV10", "program": "dft", "energy_above_hull_meV_per_atom": 0, "magnetic_order": "none"}, "notes_on_the_results": {"notes": ["HSE06 puts the valence top at zone-boundary point k = (0.5, 0, 0.5), so the holes' masses may differ from these."]}, "run_times": {"this_property": ["r²SCAN+rVV10 single point with band energies, 6 runs (12 atoms, 45 k-points): from 5 s (bands at 40 k-points) to 49 s (bands at 320 k-points) on 16 vCPUs, summing to 3.1 min.", "r²SCAN+rVV10 single point with band energies (12 atoms, 45 k-points, bands at 2 k-points): 22 s on 4 vCPUs (Intel Xeon).", "BoltzTraP2, band interpolation and Boltzmann transport (12 atoms, 7 bands, 730 irreducible k-points): 18 s on 4 vCPUs (AMD EPYC).", "Together these used 52 vCPU-minutes."]}}